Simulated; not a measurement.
{"formula": "Ba4Hf3TiO12", "space_group": "Amm2", "property": "elastic stiffness", "method": {"name": "r²SCAN, from the stresses under strains of about 1% with the atoms relaxed, at 0 K", "program": "dft", "known_error": "In our tests of r²SCAN on semiconductors and insulators without moments, the bulk modulus was typically 6% from the measured one (167 crystals), and the shear modulus 4%, mostly too high (57)."}, "notes": ["The constants are the independent ones, in Voigt's notation, with x along a and y in the plane of a and b.", "The first three moduli are a polycrystal's, as Hill's means of Reuss's and Voigt's bounds, and they give the sound speeds and the Debye temperature. The hydrostatic bulk modulus is a single crystal's, in the limit of zero pressure. The minimum conductivity is Cahill's estimate of what vibrations alone would carry in the same solid fully disordered, at high temperature, and isn't the crystal's.", "An elastically stable crystal can still have unstable vibrations.", "The values leave out spin–orbit coupling.", "The remaining notes are on the crystal's structure and ground state.", "In a wide-gap oxide of Ti, V, Nb, Ta, Mo or W, the gap in r²SCAN is typically 0 to 15% below the measured edge of absorption, by our tests."], "structure": {"cell": {"a": 16.438, "b": 5.881, "c": 5.898}, "sites": [["Ba", "4c", 0.1272, 0, 0], ["Ba", "4c", 0.3808, 0, 0.0103], ["Hf", "2a", 0, 0, 0.4995], ["Hf", "4c", 0.2543, 0, 0.501], ["Ti", "2b", 0.5, 0, 0.5349], ["O", "4c", 0.1273, 0, 0.4989], ["O", "4c", 0.3822, 0, 0.4903], ["O", "4d", 0, 0.2501, 0.2495], ["O", "4e", 0.5, 0.2382, 0.7372], ["O", "8f", 0.2539, 0.2497, 0.7497]], "relaxed_in": "r²SCAN", "starting_structure": "a guess, made by putting other elements into another crystal's structure, and relaxing or resizing it with learned potentials"}, "values": {"bulk_modulus_GPa": 158, "shear_modulus_GPa": 103, "young_modulus_GPa": 253, "poisson_ratio": 0.23, "elastically_stable": true, "elastic_constants_GPa": {"C11": 323, "C12": 89.7, "C13": 90.2, "C22": 289, "C23": 86.3, "C33": 278, "C44": 103, "C55": 101, "C66": 102}, "density_g_per_cm3": 7.72, "hydrostatic_bulk_modulus_GPa": 157, "bulk_modulus_bounds_GPa": [157, 158], "shear_modulus_bounds_GPa": [103, 103], "universal_anisotropy_index": 0.01, "bulk_over_shear_modulus": 1.54, "young_moduli_along_x_y_z_GPa": [279, 249, 238], "linear_compressibilities_along_x_y_z_per_TPa": [1.84, 2.2, 2.32], "longitudinal_sound_speed_km_per_s": 6.18, "transverse_sound_speed_km_per_s": 3.65, "mean_sound_speed_km_per_s": 4.04, "debye_temperature_K": 496, "minimum_lattice_thermal_conductivity_W_per_m_K": 1.3}, "ground_state": {"method": "r²SCAN", "program": "dft", "energy_above_hull_meV_per_atom": 2, "magnetic_order": "none"}, "run_times": {"this_property": ["r²SCAN relaxation in a fixed cell for the elastic constants, 7 runs (20 atoms, 64 k-points): from 21 s (4 steps) to 47 s (6 steps) on 16 vCPUs, summing to 3.9 min."]}}